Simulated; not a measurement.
{"series": "Diffusion of Mg in place of Si, with one Si vacancy, along grain boundaries of TiSi2 (C54)", "what_changes": "the boundary", "about": "These values are gathered from the members' own records, and the series may have further members that aren't given here. A pair of members is compared in the methods that have both. The methods disagree on it if two put it in opposite orders, each by more than any stated margin, and it's otherwise too close to tell if one is within that margin. Signs are counted likewise. A percentage is null where the mean size is within the margin. Agreement between methods doesn't show that they're right.", "quantities": [{"quantity": "migration barrier in the easiest direction, in eV", "methods_and_checks": ["r²SCAN forms and saddles in the DFT code, from a learned potential's search, with the other methods as single points on those structures, scaled to their own lattices. They're at 0 K, with one defect in a small periodic cell. Each migration barrier counts from the lowest state in its own cell, so a boundary that binds the mover can have a higher one than the crystal and still carry more. A migration barrier leaves out the cost of forming the defect. Antisites weren't sought beside a guest, while one of the host's own defects stands for any small group that was found with that atom less or more. Too few measurements could be compared to pass or fail our migration barriers in conducting compounds. The mean error of r²SCAN was 1.56 eV for 3 loosely measured activation energies of guests in films of TiN (205% of their size, with all of ours too high). Such measurements disagree widely, and a film may have open gaps between its grains."], "members": [{"member": "(011) twin boundary", "r²SCAN": 1.58, "PBEsol": 1.66, "RPBE": 1.53}, {"member": "(131) twin boundary", "r²SCAN": 1.66, "PBEsol": 1.71, "RPBE": 1.52}, {"member": "(113) twin boundary", "r²SCAN": 1.52, "PBEsol": 1.71, "RPBE": 1.52}], "agreement": {"margin": 0.05, "all methods": {"on_each_member's_sign": {"agree": 3, "disagree": 0}, "on_each_pair's_order": {"agree": 0, "disagree": 0, "too_close_to_tell": 3}}, "PBEsol against r²SCAN": {"on_each_member's_sign": {"agree": 3, "disagree": 0}, "on_each_pair's_order": {"agree": 0, "disagree": 0, "too_close_to_tell": 3}, "mean_difference": 0.107, "mean_absolute_difference_as_percent_of_the_mean_size": 6.7, "mean_absolute_difference_in_changes_between_members_as_percent_of_their_mean_size": 100.0}, "RPBE against r²SCAN": {"on_each_member's_sign": {"agree": 3, "disagree": 0}, "on_each_pair's_order": {"agree": 0, "disagree": 0, "too_close_to_tell": 3}, "mean_difference": -0.0633, "mean_absolute_difference_as_percent_of_the_mean_size": 4.0, "mean_absolute_difference_in_changes_between_members_as_percent_of_their_mean_size": 100.0}}}, {"quantity": "segregation energy of the lowest state, in eV (negative where it's bound)", "methods_and_checks": ["r²SCAN forms and saddles in the DFT code, from a learned potential's search, with the other methods as single points on those structures, scaled to their own lattices. They're at 0 K, with one defect in a small periodic cell. Each migration barrier counts from the lowest state in its own cell, so a boundary that binds the mover can have a higher one than the crystal and still carry more. A migration barrier leaves out the cost of forming the defect. Antisites weren't sought beside a guest, while one of the host's own defects stands for any small group that was found with that atom less or more. Too few measurements could be compared to pass or fail our migration barriers in conducting compounds. The mean error of r²SCAN was 1.56 eV for 3 loosely measured activation energies of guests in films of TiN (205% of their size, with all of ours too high). Such measurements disagree widely, and a film may have open gaps between its grains. "], "members": [{"member": "(011) twin boundary", "r²SCAN": -0.67, "PBEsol": -0.86, "RPBE": -0.73}, {"member": "(131) twin boundary", "r²SCAN": -1.77, "PBEsol": -1.82, "RPBE": -1.62}, {"member": "(113) twin boundary", "r²SCAN": -2.87, "PBEsol": -3.01, "RPBE": -2.71}], "agreement": {"margin": 0.05, "all methods": {"on_each_member's_sign": {"agree": 3, "disagree": 0}, "on_each_pair's_order": {"agree": 3, "disagree": 0}}, "PBEsol against r²SCAN": {"on_each_member's_sign": {"agree": 3, "disagree": 0}, "on_each_pair's_order": {"agree": 3, "disagree": 0}, "mean_difference": -0.127, "mean_absolute_difference_as_percent_of_the_mean_size": 7.2, "mean_absolute_difference_in_changes_between_members_as_percent_of_their_mean_size": 6.4}, "RPBE against r²SCAN": {"on_each_member's_sign": {"agree": 3, "disagree": 0}, "on_each_pair's_order": {"agree": 3, "disagree": 0}, "mean_difference": 0.0833, "mean_absolute_difference_as_percent_of_the_mean_size": 7.0, "mean_absolute_difference_in_changes_between_members_as_percent_of_their_mean_size": 10.0}}}, {"quantity": "migration barrier in the easiest direction less the perfect crystal's, in eV", "methods_and_checks": ["r²SCAN forms and saddles in the DFT code, from a learned potential's search, with the other methods as single points on those structures, scaled to their own lattices. They're at 0 K, with one defect in a small periodic cell. Each migration barrier counts from the lowest state in its own cell, so a boundary that binds the mover can have a higher one than the crystal and still carry more. A migration barrier leaves out the cost of forming the defect. Antisites weren't sought beside a guest, while one of the host's own defects stands for any small group that was found with that atom less or more. Too few measurements could be compared to pass or fail our migration barriers in conducting compounds. The mean error of r²SCAN was 1.56 eV for 3 loosely measured activation energies of guests in films of TiN (205% of their size, with all of ours too high). Such measurements disagree widely, and a film may have open gaps between its grains."], "members": [{"member": "(011) twin boundary", "r²SCAN": 0.48, "PBEsol": 0.52, "RPBE": 0.52}, {"member": "(131) twin boundary", "r²SCAN": 0.56, "PBEsol": 0.57, "RPBE": 0.51}, {"member": "(113) twin boundary", "r²SCAN": 0.41, "PBEsol": 0.57, "RPBE": 0.51}], "agreement": {"margin": 0.05, "all methods": {"on_each_member's_sign": {"agree": 3, "disagree": 0}, "on_each_pair's_order": {"agree": 0, "disagree": 0, "too_close_to_tell": 3}}, "PBEsol against r²SCAN": {"on_each_member's_sign": {"agree": 3, "disagree": 0}, "on_each_pair's_order": {"agree": 0, "disagree": 0, "too_close_to_tell": 3}, "mean_difference": 0.07, "mean_absolute_difference_as_percent_of_the_mean_size": 14.5, "mean_absolute_difference_in_changes_between_members_as_percent_of_their_mean_size": 100.0}, "RPBE against r²SCAN": {"on_each_member's_sign": {"agree": 3, "disagree": 0}, "on_each_pair's_order": {"agree": 0, "disagree": 0, "too_close_to_tell": 3}, "mean_difference": 0.03, "mean_absolute_difference_as_percent_of_the_mean_size": 13.1, "mean_absolute_difference_in_changes_between_members_as_percent_of_their_mean_size": 100.0}}}, {"quantity": "activation energy of that mover's dilute flux in the easiest direction less the perfect crystal's, in eV (with the segregation energy counted)", "methods_and_checks": ["r²SCAN forms and saddles in the DFT code, from a learned potential's search, with the other methods as single points on those structures, scaled to their own lattices. They're at 0 K, with one defect in a small periodic cell. Each migration barrier counts from the lowest state in its own cell, so a boundary that binds the mover can have a higher one than the crystal and still carry more. A migration barrier leaves out the cost of forming the defect. Antisites weren't sought beside a guest, while one of the host's own defects stands for any small group that was found with that atom less or more. Too few measurements could be compared to pass or fail our migration barriers in conducting compounds. The mean error of r²SCAN was 1.56 eV for 3 loosely measured activation energies of guests in films of TiN (205% of their size, with all of ours too high). Such measurements disagree widely, and a film may have open gaps between its grains. "], "members": [{"member": "(011) twin boundary", "r²SCAN": -0.19, "PBEsol": -0.34, "RPBE": -0.2}, {"member": "(131) twin boundary", "r²SCAN": -1.22, "PBEsol": -1.25, "RPBE": -1.11}, {"member": "(113) twin boundary", "r²SCAN": -2.45, "PBEsol": -2.44, "RPBE": -2.2}], "agreement": {"margin": 0.05, "all methods": {"on_each_member's_sign": {"agree": 3, "disagree": 0}, "on_each_pair's_order": {"agree": 3, "disagree": 0}}, "PBEsol against r²SCAN": {"on_each_member's_sign": {"agree": 3, "disagree": 0}, "on_each_pair's_order": {"agree": 3, "disagree": 0}, "mean_difference": -0.0567, "mean_absolute_difference_as_percent_of_the_mean_size": 4.9, "mean_absolute_difference_in_changes_between_members_as_percent_of_their_mean_size": 7.1}, "RPBE against r²SCAN": {"on_each_member's_sign": {"agree": 3, "disagree": 0}, "on_each_pair's_order": {"agree": 3, "disagree": 0}, "mean_difference": 0.117, "mean_absolute_difference_as_percent_of_the_mean_size": 9.6, "mean_absolute_difference_in_changes_between_members_as_percent_of_their_mean_size": 11.5}}}]}